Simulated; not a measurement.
{"formula": "Y3Rh9Si2Sb3", "space_group": "P-62m", "property": "plasma frequency and Fermi velocity", "method": {"name": "r²SCAN", "program": "The DFT code and BoltzTraP2 26.3.1", "known_error": "In our tests on 28 metals, its plasma frequencies missed the measured ones by 13% in the median and were mostly too high, most of all in the magnets Fe and FeSn, at 1.7 and 2.6 times the measured."}, "notes": ["BoltzTraP2 interpolated the bands from 456 irreducible k-points. The sums over the Fermi surface are at 300 K, without spin–orbit coupling. The plasma frequency is Drude's, unscreened. All electrons are taken to have one mean free path λ, which isn't calculated. Correlations that make electrons heavier are left out."], "values": {"plasma_frequency_eV": 3.61, "rms_fermi_velocity_1e5_m_per_s": 4.61, "resistivity_times_mean_free_path_1e-16_ohm_m2": 20.3, "lowest_plasma_frequency_eV": 1.73, "highest_plasma_frequency_eV": 5.75, "resistivity_times_mean_free_path_along_best_axis_1e-16_ohm_m2": 8.61, "resistivity_times_mean_free_path_along_worst_axis_1e-16_ohm_m2": 62.9}, "structure": {"cell": {"a": 9.663, "c": 3.572}, "sites": [["Y", "3f", 0.4002, 0, 0], ["Rh", "3g", 0.165, 0, 0.5], ["Rh", "6k", 0.1856, 0.7027, 0.5], ["Si", "2c", "1/3", "2/3", 0], ["Sb", "3f", 0.7607, 0, 0]], "relaxed_in": "r²SCAN", "starting_structure": "a guess, made by putting other elements into another crystal's structure, and relaxing or resizing it with learned potentials"}, "ground_state": {"method": "r²SCAN", "program": "dft", "energy_above_hull_meV_per_atom": 8, "magnetic_order": "none"}, "notes_on_the_results": {"notes": ["The plasma frequency is 1.73 eV in the ab plane and 5.75 along c, with a root mean square of 3.61. On their own k-mesh, these sums have 0.40 states per eV and atom at the Fermi level.", "The resistivity times λ is 62.9 × 10⁻¹⁶ Ω m² in the ab plane and 8.61 along c, with a harmonic mean of 20.3."]}, "run_times": {"this_property": ["r²SCAN single point with band energies, 7 runs (17 atoms, 176 k-points): from 14 s (bands at 35 k-points) to 74 s (bands at 320 k-points) on 16 vCPUs (AMD EPYC), summing to 6.3 min.", "BoltzTraP2, band interpolation and Boltzmann transport, 4 runs (17 atoms): from 3 s (9 bands, 35 irreducible k-points) to 7 s (10 bands, 456 irreducible k-points) on 4 vCPUs (AMD EPYC), summing to 18 s.", "Together these used 1.7 vCPU-hours."]}}